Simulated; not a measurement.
{"material": "amorphous Si₇₂Mg₂₈ oxide", "family": "silicate, aluminate and oxynitride glasses", "design": {"Al": 0, "Mg": 28, "Sr": 0, "La": 0, "Y": 0, "Sc": 0, "Ta": 0, "Ti": 0, "nitrogen": 0}, "nominal_atomic_percent": {"Si": 26.47, "Mg": 10.29, "O": 63.23}, "method": "One small cell of this glass, which a learned potential quenched from the melt. r²SCAN in the DFT code relaxed the atoms without spin, in a cell whose volume the potential had set, and HSE06 was run on the result. A gap lies between a cell's highest filled and lowest empty levels at Γ, so tail and defect states count. The formation energy is from the elements' crystals and O₂ and N₂ molecules, with no correction. The quench is many orders of magnitude faster than any real melt's, and the glass has no hydrogen or pores, so a deposited film may be denser or lighter. This composition may crystallise or unmix when it is really melted.", "check_against_measurements": "None of these values has been checked against measurements.", "atoms_in_the_cell": {"Mg": 8, "O": 50, "Si": 21}, "shows_crystalline_order": false, "formation_energy_ev_per_atom": -2.893, "r2scan_gap_ev": 4.604, "hse06_gap_ev": 5.722, "relaxation": {"converged": true, "steps": 6, "energy_change_ev": -0.105, "largest_force_left_ev_per_angstrom": 0.031}, "structure_from_the_learned_potential": {"cubic_cell_side_angstrom": 10.353, "positions_angstrom": {"Mg": [[6.258, 3.361, 4.837], [7.875, 0.051, 3.872], [6.238, 5.987, 6.108], [0.999, 10.15, 6.536], [8.796, 8.829, 6.4], [1.827, 9.525, 10.015], [3.853, 8.613, 6.352], [10.162, 0.578, 1.323]], "O": [[7.5, 4.874, 5.02], [0.346, 8.273, 5.873], [1.935, 3.739, 1.704], [7.045, 8.171, 1.2], [5.115, 10.299, 7.16], [1.525, 10.284, 4.059], [8.842, 9.812, 0.021], [3.444, 1.973, 7.947], [3.813, 1.942, 1.269], [7.611, 7.982, 9.042], [6.93, 5.508, 8.326], [6.27, 2.228, 6.378], [7.779, 7.181, 6.597], [7.764, 2.057, 3.726], [0.729, 5.421, 0.06], [1.198, 7.854, 9.354], [1.056, 7.714, 3.449], [9.528, 6.25, 8.478], [10.008, 5.924, 4.746], [0.95, 1.642, 5.776], [7.486, 10.152, 5.802], [3.948, 8.859, 4.469], [5.07, 3.803, 8.705], [3.006, 4.507, 7.135], [7.272, 3.612, 10.154], [6.277, 1.216, 0.457], [2.685, 2.304, 3.702], [6.47, 8.875, 3.533], [9.531, 9.73, 3.006], [8.995, 4.29, 2.929], [5.346, 6.655, 2.58], [7.962, 6.716, 3.232], [5.658, 5.454, 0.36], [4.45, 4.114, 2.472], [4.734, 10.031, 2.043], [8.729, 2.071, 1.316], [3.209, 5.885, 0.991], [4.444, 6.819, 6.725], [8.389, 1.543, 9.119], [2.227, 6.267, 5.361], [1.319, 9.642, 1.565], [0.105, 2.027, 3.146], [9.697, 9.988, 7.679], [9.394, 7.272, 0.506], [4.775, 4.83, 5.24], [4.061, 0.104, 9.767], [0.557, 0.732, 9.769], [2.69, 9.78, 7.607], [5.453, 0.65, 4.496], [2.65, 3.868, 9.603]], "Si": [[8.026, 6.71, 8.108], [9.506, 0.354, 9.079], [2.12, 4.772, 0.464], [7.611, 2.079, 0.072], [4.657, 5.528, 1.638], [3.224, 2.999, 2.346], [3.854, 0.44, 8.131], [8.626, 5.453, 4.042], [6.155, 0.699, 6.039], [8.231, 8.309, 0.149], [0.761, 9.246, 3.031], [4.984, 9.679, 3.634], [0.838, 7.041, 4.927], [0.138, 6.754, 9.735], [1.307, 1.56, 4.242], [4.756, 0.728, 0.813], [3.526, 3.552, 8.305], [6.211, 4.599, 9.478], [3.578, 5.588, 6.044], [6.719, 7.521, 2.633], [8.958, 2.686, 2.874]]}}, "structure_relaxed_by_dft": {"cubic_cell_side_angstrom": 10.353, "positions_angstrom": {"Mg": [[6.269, 3.363, 4.879], [7.902, 0.06, 3.884], [6.219, 5.986, 6.094], [1.009, 10.164, 6.59], [8.803, 8.825, 6.437], [1.788, 9.499, 9.958], [3.852, 8.57, 6.421], [10.175, 0.578, 1.324]], "O": [[7.491, 4.885, 5.008], [0.361, 8.31, 5.871], [1.926, 3.739, 1.677], [7.058, 8.199, 1.203], [5.109, 10.285, 7.155], [1.562, 10.284, 3.951], [8.827, 9.823, 0.006], [3.446, 1.964, 7.979], [3.818, 1.938, 1.277], [7.592, 7.951, 9.05], [6.952, 5.475, 8.311], [6.262, 2.216, 6.396], [7.746, 7.192, 6.609], [7.781, 2.065, 3.751], [0.701, 5.398, 0.036], [1.232, 7.812, 9.313], [1.051, 7.709, 3.438], [9.537, 6.29, 8.442], [9.984, 5.967, 4.783], [1.007, 1.59, 5.762], [7.493, 10.144, 5.814], [3.964, 8.834, 4.537], [5.079, 3.811, 8.63], [2.974, 4.47, 7.089], [7.21, 3.61, 10.205], [6.296, 1.205, 0.54], [2.696, 2.331, 3.694], [6.457, 8.84, 3.56], [9.533, 9.732, 2.985], [9.039, 4.293, 2.956], [5.353, 6.652, 2.549], [7.969, 6.708, 3.212], [5.6, 5.487, 0.297], [4.436, 4.137, 2.423], [4.704, 10.019, 2.086], [8.737, 2.089, 1.331], [3.163, 5.923, 1.006], [4.439, 6.773, 6.746], [8.354, 1.564, 9.131], [2.231, 6.304, 5.374], [1.272, 9.581, 1.49], [0.113, 2.007, 3.154], [9.686, 10.017, 7.695], [9.424, 7.302, 0.481], [4.767, 4.817, 5.225], [4.113, 0.101, 9.79], [0.539, 0.761, 9.772], [2.701, 9.776, 7.687], [5.471, 0.636, 4.498], [2.702, 3.924, 9.602]], "Si": [[8.019, 6.695, 8.104], [9.489, 0.389, 9.086], [2.101, 4.795, 0.457], [7.608, 2.089, 0.11], [4.63, 5.554, 1.597], [3.216, 3.018, 2.33], [3.88, 0.439, 8.156], [8.636, 5.458, 4.046], [6.164, 0.696, 6.047], [8.238, 8.317, 0.135], [0.762, 9.229, 2.977], [4.977, 9.656, 3.677], [0.837, 7.065, 4.926], [0.145, 6.755, 9.709], [1.337, 1.531, 4.228], [4.768, 0.717, 0.851], [3.524, 3.555, 8.28], [6.192, 4.595, 9.45], [3.57, 5.569, 6.03], [6.727, 7.522, 2.622], [8.982, 2.689, 2.9]]}}, "run_times": ["a learned potential's quench at 7 K/ps in LAMMPS, 4 melts to a run, 4 runs (400 atoms): 3,998 to 4,790 s each on 4 vCPUs (AMD EPYC).", "a learned potential's quench of 6 small cells in LAMMPS (79 atoms): 250 s on 4 vCPUs (AMD EPYC).", "r²SCAN relaxation, 6 runs (79 to 81 atoms): 26 to 61 s each on 16 vCPUs (AMD EPYC, Intel Xeon).", "r²SCAN single point, 6 runs (79 to 81 atoms): 5 to 13 s each on 16 vCPUs (AMD EPYC, Intel Xeon).", "HSE06 single point, 6 runs (79 to 81 atoms): 13 to 28 s each on 16 vCPUs (AMD EPYC, Intel Xeon)."]}